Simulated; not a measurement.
{"series": "Ordered monolayers: R–OH → RO* + ½ H₂; bare RuAl(110); 3.19 molecules per nm²", "what_changes": "the tail", "about": "These values are gathered from the members' own records, and the series may have further members that aren't given here. A pair of members is compared in the methods that have both. The methods disagree on it if two put it in opposite orders, each by more than any stated margin, and it's otherwise too close to tell if one is within that margin. Signs are counted likewise. A percentage is null where the mean size is within the margin. Agreement between methods doesn't show that they're right.", "quantities": [{"quantity": "the energy of the equation, per molecule, in eV", "methods_and_checks": ["Plane-wave PAW DFT in VASP 6.6.1, at 0 K with no vibrations. rev-vdW-DF2 relaxed the structures, and r²SCAN+rVV10, optB88-vdW and BEEF-vdW are single points on those. These calculations missed our marks against measured monolayers, as their changes of work function are off by 69 to 87%, mostly too negative, and their energies are unchecked. A second, harder search of 55 random layers found a packing over 0.1 eV lower for 3 of them, by up to 0.3 eV (16%). It moved their changes of work function, which depend strongly on the packing, by about 0.14 eV (12%) on average, and by up to 1.6 eV."], "members": [{"member": "R = phenyl", "note": "A ring has leant over, and binds the metal through its own carbons, so its values are unlike an upright layer's, which in BEEF-vdW is often the lower.", "rev-vdW-DF2": -1.52, "r²SCAN+rVV10": -1.58, "optB88-vdW": -1.53, "BEEF-vdW": -0.87}, {"member": "R = octyl", "rev-vdW-DF2": -1.63, "r²SCAN+rVV10": -1.65, "optB88-vdW": -1.93, "BEEF-vdW": -1.21}, {"member": "R = 1H,1H,2H,2H-perfluorodecyl", "rev-vdW-DF2": -1.71, "r²SCAN+rVV10": -1.88, "optB88-vdW": -2.25, "BEEF-vdW": -1.63}, {"member": "R = dodecyl", "rev-vdW-DF2": -1.94, "r²SCAN+rVV10": -1.97, "optB88-vdW": -2.36, "BEEF-vdW": -1.5}, {"member": "R = octadecyl", "rev-vdW-DF2": -2.48, "r²SCAN+rVV10": -2.51, "optB88-vdW": -3.12, "BEEF-vdW": -1.84}], "agreement": {"margin": 0.1, "all methods": {"on_each_member's_sign": {"agree": 5, "disagree": 0}, "on_each_pair's_order": {"agree": 7, "disagree": 1, "too_close_to_tell": 2}}, "r²SCAN+rVV10 against rev-vdW-DF2": {"on_each_member's_sign": {"agree": 5, "disagree": 0}, "on_each_pair's_order": {"agree": 7, "disagree": 0, "too_close_to_tell": 3}, "mean_difference": -0.062, "mean_absolute_difference_as_percent_of_the_mean_size": 3.3, "mean_absolute_difference_in_changes_between_members_as_percent_of_their_mean_size": 14.8}, "optB88-vdW against rev-vdW-DF2": {"on_each_member's_sign": {"agree": 5, "disagree": 0}, "on_each_pair's_order": {"agree": 9, "disagree": 0, "too_close_to_tell": 1}, "mean_difference": -0.382, "mean_absolute_difference_as_percent_of_the_mean_size": 20.6, "mean_absolute_difference_in_changes_between_members_as_percent_of_their_mean_size": 67.3}, "BEEF-vdW against rev-vdW-DF2": {"on_each_member's_sign": {"agree": 5, "disagree": 0}, "on_each_pair's_order": {"agree": 8, "disagree": 1, "too_close_to_tell": 1}, "mean_difference": 0.446, "mean_absolute_difference_as_percent_of_the_mean_size": 24.0, "mean_absolute_difference_in_changes_between_members_as_percent_of_their_mean_size": 61.0}}}, {"quantity": "the change of work function, in eV", "methods_and_checks": ["Plane-wave PAW DFT in VASP 6.6.1, at 0 K with no vibrations. rev-vdW-DF2 relaxed the structures, and r²SCAN+rVV10, optB88-vdW and BEEF-vdW are single points on those. These calculations missed our marks against measured monolayers, as their changes of work function are off by 69 to 87%, mostly too negative, and their energies are unchecked. A second, harder search of 55 random layers found a packing over 0.1 eV lower for 3 of them, by up to 0.3 eV (16%). It moved their changes of work function, which depend strongly on the packing, by about 0.14 eV (12%) on average, and by up to 1.6 eV."], "members": [{"member": "R = phenyl", "note": "A ring has leant over, and binds the metal through its own carbons, so its values are unlike an upright layer's, which in BEEF-vdW is often the lower.", "rev-vdW-DF2": -1.26, "r²SCAN+rVV10": -1.31, "optB88-vdW": -1.23, "BEEF-vdW": -1.14}, {"member": "R = octyl", "rev-vdW-DF2": -1.53, "r²SCAN+rVV10": -1.57, "optB88-vdW": -1.51, "BEEF-vdW": -1.46}, {"member": "R = 1H,1H,2H,2H-perfluorodecyl", "rev-vdW-DF2": -0.12, "r²SCAN+rVV10": -0.15, "optB88-vdW": -0.1, "BEEF-vdW": -0.04}, {"member": "R = dodecyl", "rev-vdW-DF2": -1.65, "r²SCAN+rVV10": -1.69, "optB88-vdW": -1.64, "BEEF-vdW": -1.58}, {"member": "R = octadecyl", "rev-vdW-DF2": -1.57, "r²SCAN+rVV10": -1.61, "optB88-vdW": -1.55, "BEEF-vdW": -1.5}], "agreement": {"margin": 0.3, "all methods": {"on_each_member's_sign": {"agree": 4, "disagree": 0, "too_close_to_tell": 1}, "on_each_pair's_order": {"agree": 5, "disagree": 0, "too_close_to_tell": 5}}, "r²SCAN+rVV10 against rev-vdW-DF2": {"on_each_member's_sign": {"agree": 4, "disagree": 0, "too_close_to_tell": 1}, "on_each_pair's_order": {"agree": 5, "disagree": 0, "too_close_to_tell": 5}, "mean_difference": -0.04, "mean_absolute_difference_as_percent_of_the_mean_size": 3.3, "mean_absolute_difference_in_changes_between_members_as_percent_of_their_mean_size": 1.2}, "optB88-vdW against rev-vdW-DF2": {"on_each_member's_sign": {"agree": 4, "disagree": 0, "too_close_to_tell": 1}, "on_each_pair's_order": {"agree": 6, "disagree": 0, "too_close_to_tell": 4}, "mean_difference": 0.02, "mean_absolute_difference_as_percent_of_the_mean_size": 1.6, "mean_absolute_difference_in_changes_between_members_as_percent_of_their_mean_size": 1.2}, "BEEF-vdW against rev-vdW-DF2": {"on_each_member's_sign": {"agree": 4, "disagree": 0, "too_close_to_tell": 1}, "on_each_pair's_order": {"agree": 6, "disagree": 0, "too_close_to_tell": 4}, "mean_difference": 0.082, "mean_absolute_difference_as_percent_of_the_mean_size": 6.7, "mean_absolute_difference_in_changes_between_members_as_percent_of_their_mean_size": 3.3}}}]}